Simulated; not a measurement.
{"property": "the energy of A steps against B steps, from triangular islands", "crystal": "hcp Ru", "terrace": "(0001)", "island_atoms": 15, "series": ["Triangular islands of Ru on Ru(0001), by the island's size", "Triangular islands of 15 atoms on their own metals' close-packed faces, by the metal"], "method": "Plane-wave PAW DFT in VASP 6.6.1, in r²SCAN+rVV10, PBEsol and RPBE, with the dataset Ru (made for PBE), a cutoff of 400 eV and 0.3 eV of first-order Methfessel–Paxton smearing, from which the energies are extrapolated to none. In rVV10, b is 11.95. PBEsol relaxed the atoms, keeping their symmetry, until no force passed 0.010 eV/Å, with rough real-space projectors and 4 k-points in the whole zone. Each method's energy is a single point on that structure, stretched to the method's own bulk lattice, on 9 k-points in PBEsol and as dense a mesh in the others. The runs have no spin. There is no spin–orbit, zero-point or thermal term. No reconstruction was tried, though some real faces and edges have one. Each island lies on a 6×6 slab of 4 layers, whose lower half is held (159 atoms in all). The single points have a dipole correction.", "definitions": "Two equilateral islands of 15 Ru atoms, one layer high and on the crystal's own sites, point opposite ways. One has only A steps, with square microfacets, and the other only B steps, with triangular ones. A positive difference favours B steps. It includes the corners' difference and the islands' interaction with their periodic images, so it only approaches that of long steps. The outline is taken as that of a triangle with the island's area, 16.4 atomic lengths, where an atomic length is the distance between the terrace's nearest neighbours.", "known_errors": "It hasn't been checked against measurements. The slab's thickness and the cell's width weren't varied, so their errors are unknown.", "A_island's_energy_minus_the_B_island's_meV": {"r²SCAN+rVV10": 1853, "PBEsol": 1654, "RPBE": 1588}, "that_for_each_atomic_length_of_outline_meV": {"r²SCAN+rVV10": 112.8, "PBEsol": 100.6, "RPBE": 96.6}, "agreement": "The methods agree on its sign, and their range is 16% of their mean.", "change_in_PBEsol's_difference_on_the_relaxation's_coarser_k_mesh_and_projectors": "+46 meV (3%)", "in_PBEsol": {"atomic_length_ang": 2.687, "A island": {"fall_by_relaxation_eV": 1.68, "mean_bond_within_the_island_ang": 2.628, "mean_height_above_the_clean_terrace_ang": 2.02, "work_function_eV": 4.61, "island's_atoms_ang": ["Ru 2.67 1.54 13.70", "Ru 1.26 -0.71 13.83", "Ru -0.11 -3.04 13.88", "Ru -1.44 -5.39 13.83", "Ru -2.69 -7.74 13.70", "Ru 0.02 1.45 13.83", "Ru -1.35 -0.78 13.87", "Ru -2.69 -3.10 13.87", "Ru -3.93 -5.39 13.83", "Ru -2.69 1.43 13.88", "Ru -4.03 -0.78 13.87", "Ru -5.27 -3.04 13.88", "Ru -5.39 1.45 13.83", "Ru -6.63 -0.71 13.83", "Ru -8.05 1.54 13.70"]}, "B island": {"fall_by_relaxation_eV": 2.24, "mean_bond_within_the_island_ang": 2.608, "mean_height_above_the_clean_terrace_ang": 2.03, "work_function_eV": 4.61, "island's_atoms_ang": ["Ru 2.80 1.62 13.76", "Ru 4.13 3.82 13.85", "Ru 5.45 6.16 13.86", "Ru 6.81 8.47 13.85", "Ru 8.06 10.72 13.76", "Ru 5.38 1.67 13.85", "Ru 6.72 3.88 13.87", "Ru 8.06 6.20 13.87", "Ru 9.31 8.47 13.85", "Ru 8.06 1.65 13.86", "Ru 9.40 3.88 13.87", "Ru 10.67 6.16 13.86", "Ru 10.74 1.67 13.85", "Ru 11.99 3.82 13.85", "Ru 13.32 1.62 13.76"]}}, "bulk_lattices_ang": {"r²SCAN+rVV10": {"a": 2.701, "c": 4.253}, "PBEsol": {"a": 2.687, "c": 4.235}, "RPBE": {"a": 2.728, "c": 4.299}}, "run_times": ["r²SCAN+rVV10 fit of a bulk lattice, in VASP (2 atoms): 517 s on 16 vCPUs (AMD EPYC).", "PBEsol fit of a bulk lattice, in VASP (2 atoms): 189 s on 16 vCPUs (AMD EPYC).", "RPBE fit of a bulk lattice, in VASP (2 atoms): 158 s on 16 vCPUs (AMD EPYC).", "PBEsol relaxation of a slab, in VASP (4 atoms): 22 s on 16 vCPUs (AMD EPYC).", "PBEsol relaxation of a slab, in VASP, 2 runs (159 atoms): 3,549 to 3,636 s each on 32 vCPUs (AMD EPYC).", "r²SCAN+rVV10 single point of a slab, in VASP, 2 runs (159 atoms): 6,898 to 7,044 s each on 32 vCPUs (AMD EPYC).", "PBEsol single point of a slab, in VASP, 2 runs (159 atoms): 3,146 to 6,103 s each on 32 vCPUs (AMD EPYC).", "RPBE single point of a slab, in VASP, 2 runs (159 atoms): 5,341 to 7,679 s each on 32 vCPUs (AMD EPYC)."]}